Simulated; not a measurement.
{"formula": "Pt6Cu5Sn", "space_group": "Cmmm", "property": "plasma frequency and Fermi velocity", "method": {"name": "r²SCAN", "program": "The DFT code and BoltzTraP2 26.3.1", "known_error": "In our tests on 28 metals, its plasma frequencies missed the measured ones by 13% in the median and were mostly too high, most of all in the magnets Fe and FeSn, at 1.7 and 2.6 times the measured."}, "notes": ["BoltzTraP2 interpolated the bands from 1367 irreducible k-points. The sums over the Fermi surface are at 300 K, without spin–orbit coupling. The plasma frequency is Drude's, unscreened. All electrons are taken to have one mean free path λ, which isn't calculated. Correlations that make electrons heavier are left out."], "structure": {"cell": {"a": 3.987, "b": 11.906, "c": 7.131}, "sites": [["Pt", "4k", 0, 0, 0.2429], ["Pt", "8n", 0, 0.3315, 0.2421], ["Cu", "2b", 0.5, 0, 0], ["Cu", "4i", 0, 0.166, 0], ["Cu", "4j", 0, 0.1753, 0.5], ["Sn", "2c", 0.5, 0, 0.5]], "relaxed_in": "r²SCAN", "starting_structure": "a guess, made by putting other elements into a known structure and scaling its cell"}, "values": {"plasma_frequency_eV": 6.01, "rms_fermi_velocity_1e5_m_per_s": 7.26, "resistivity_times_mean_free_path_1e-16_ohm_m2": 10.4, "lowest_plasma_frequency_eV": 5.76, "highest_plasma_frequency_eV": 6.28, "resistivity_times_mean_free_path_along_best_axis_1e-16_ohm_m2": 10.1, "resistivity_times_mean_free_path_along_worst_axis_1e-16_ohm_m2": 11.1}, "ground_state": {"method": "r²SCAN", "program": "dft", "energy_above_hull_meV_per_atom": 0, "magnetic_order": "none"}, "notes_on_the_results": {"notes": ["The plasma frequency is 6.28 eV along c, 5.98 along a and 5.76 along b, with a root mean square of 6.01. On their own k-mesh, these sums have 0.37 states per eV and atom at the Fermi level.", "The resistivity times λ is 10.1 × 10⁻¹⁶ Ω m² along c, 10.2 along a and 11.1 along b, with a harmonic mean of 10.4."]}, "run_times": {"this_property": ["r²SCAN single point with band energies, 8 runs (12 atoms, 300 k-points): from 11 s (bands at 88 k-points) to 55 s (bands at 551 k-points) on 16 vCPUs (Intel Xeon), summing to 4.1 min.", "BoltzTraP2, band interpolation and Boltzmann transport, 4 runs (12 atoms, 10 bands): from 13 s (204 irreducible k-points) to 26 s (1,367 irreducible k-points) on 4 vCPUs (AMD EPYC), summing to 72 s.", "Together these used 70 vCPU-minutes."]}}